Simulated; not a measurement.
{"material": "Pnma BaH₂(100) on Pbam PbZrO₃(100)", "family": "junctions of semiconductors and insulators", "design": {"substrate": "PbZrO3", "film": "BaH2", "fit": 1}, "method": "One abrupt interface between two stoichiometric slabs in vacuum, at 0 K, with the film strained to the substrate. Indices are on the axes of each space group's standard setting. Each crystal was relaxed beforehand in r²SCAN+rVV10 in VASP. The learned potential PET-MAD ranked its faces and endings, and with D3 chose the arrangement, and but for magnetic metals and some other magnets set the film's thinning and inner displacements and each slab's far face, which DFT holds as they are. r²SCAN+rVV10 in our DFT code (PAW, 480 eV, dipole correction) relaxed up to 6 Å on each side of the interface, and the same atoms of each slab alone, for up to three pairs of endings. The values are those of the pair with the highest work of separation less the cost of its two cuts, which is the potential's less what the bare slabs gain in DFT. Band edges are those of the unstrained bulk crystals in HSE06, plus any spin–orbit shift from r²SCAN in VASP, lined up by the atoms' potentials in each slab's middle, and followed to the interface along any field there.", "check_against_measurements": {"summary": "The valence offsets were compared with published measurements on 103 pairs, whatever face was measured, and the conduction offsets on 40, many of them derived from measured gaps. They were 0.91 and 0.93 eV off (root mean square). Half of the valence offsets were within 0.38 eV, but 19 missed by over 1 eV, and the worst by 3.9 eV. Sorted afterwards, those with a face that is said to be made neutral by a partly filled plane, or with a warning of a field, did no better than predicting no change, and those with a gap of over 6 eV were about 1.2 eV off. The work and the dipole are unchecked. About a fifth of the library was added after this comparison: most of its magnets, ordered alloys and semimetals, every crystal of over 24 atoms, and those with Pr, Nd or a noble gas.", "properties": {"valence offset": {"bar": "missed, with a mean error in a change of 0.92 eV, against a bar of 0.35 and 1.76 for predicting no change", "least_change_taken_as_resolved": "0.95 eV"}, "conduction offset": {"bar": "missed, with a mean error in a change of 0.70 eV, against a bar of 0.35 and 1.42 for predicting no change", "least_change_taken_as_resolved": "0.95 eV"}}}, "warnings": ["Only those faces of PbZrO₃ that have small cells were tried, so it may have one of lower energy.", "Nothing tests how far the two crystals would react in time, or whether this interface could be grown. Other faces, endings or oxygen contents can give very different values."], "caution": "Some of these results are doubtful; see the notes after them.", "substrate": {"formula": "PbZrO3", "space_group": "Pbam", "lattice_lengths_A": [5.88, 11.804, 8.193], "face": "(100)", "cells_in_the_ending": 1, "outer_planes_before_relaxing": "O₂, Pb₂Zr₂ at 0.4 Å, O₆ at 1.7 Å, O₂ at 1.9 Å (the cut goes through a plane of Pb₃Zr₄O₃, and leaves it partly filled, with Pb₂Zr₂O)", "on_the_relaxed_bare_face": "each element's outermost atom lies at a depth of 0.0 Å for O, 0.6 Å for Zr and 0.8 Å for Pb", "hse06_gap_eV": 3.53, "r2scan_rvv10_gap_without_spin_orbit_coupling_eV": 3.12, "spin_orbit_coupling_included": true, "bare_ionisation_energy_eV": 5.63, "bare_electron_affinity_eV": 2.09}, "film": {"formula": "BaH2", "space_group": "Pnma", "lattice_lengths_A": [6.746, 4.127, 7.827], "face": "(100)", "cells_in_the_ending": 1, "outer_planes_before_relaxing": "H, H at 0.8 Å, Ba₂ at 1.5 Å, H at 2.2 Å", "on_the_relaxed_bare_face": "each element's outermost atom lies at a depth of 0.0 Å for H and 1.0 Å for Ba", "note": "The lattice lengths are the unstrained crystal's, and the bare levels the strained film's.", "hse06_gap_eV": 3.88, "r2scan_rvv10_gap_without_spin_orbit_coupling_eV": 3.29, "spin_orbit_coupling_included": true, "bare_ionisation_energy_eV": 5.52, "bare_electron_affinity_eV": 1.63}, "fit": "3 cells of BaH₂(100) on 1 of PbZrO₃(100), with [001] along [001], in 96.7 Å² and 248 atoms; the film is strained by +4.7% and −4.7% in the plane and −0.2% along its normal", "values": {"valence_offset_eV": 0.51, "conduction_offset_eV": 0.86, "work_of_separation_J_per_m2": 0.9, "shortest_distance_across_A": 2.11, "interface_dipole_eV": 0.4, "alignment": "staggered (type II), with the lower conduction edge in PbZrO₃ and the higher valence edge in BaH₂"}, "standard_errors": {}, "definitions": {"valence_offset_eV": "The film's valence edge less the substrate's.", "conduction_offset_eV": "The film's conduction edge less the substrate's.", "work_of_separation_J_per_m2": "The energy to part the interface into two relaxed slabs, with the film still strained.", "shortest_distance_across_A": "The shortest distance between an atom of the substrate and one of the film.", "interface_dipole_eV": "How far joining raises the film's levels against the substrate's, from where a common vacuum level puts them."}, "search": ["the learned potential PET-MAD, with D3's dispersion, relaxed 32 placings of 2 pairs of endings, and has a work of separation of 0.91 J/m² for this one", "PbZrO₃ ends, before relaxing and in one cell of its face, in O₂, Pb₂Zr₂ at 0.4 Å, O₆ at 1.7 Å, O₂ at 1.9 Å (the cut goes through a plane of Pb₃Zr₄O₃, and leaves it partly filled, with Pb₂Zr₂O)", "BaH₂ ends, before relaxing and in one cell of its face, in H, H at 0.8 Å, Ba₂ at 1.5 Å, H at 2.2 Å"], "other_endings": ["in the same DFT with PbZrO₃ ending in PbO₂, PbZr₂ at 0.4 Å, O₆ at 1.7 Å, O₂ at 1.9 Å (the cut goes through a plane of Pb₂Zr₄O₂, and leaves it partly filled, with PbZr₂O₂), which ranks 0.13 J/m² behind: valence offset −0.25 eV, conduction offset +0.10 eV, dipole −0.28 eV and work of separation 0.77 J/m², with a bare ionisation energy of 5.54 eV for PbZrO₃ and H–Zr nearest across (its joined cell's furthest atom, of H, moved 0.85 Å)"], "bonding": "shortest distance across 2.11 Å (H–Zr, the film's atom first); contacts within 1.17 times their covalent radii and 0.7 Å of both atoms' shortest: H–Zr 4.1 per nm² at 2.11–2.36 Å, Ba–O 4.1 per nm² at 2.48–2.89 Å", "structure": {"cell_A": [[8.193, 0.0, 0.0], [0.0, 11.804, 0.0], [0.0, 0.0, 56.0]], "symbols": "O O Zr Zr Pb Pb O O O O O O O O O Pb Pb O Zr Zr Zr Zr O Pb Pb O O O O O O O O O O Pb Pb O Zr Zr Zr Zr O Pb Pb O O O O O O O O O O Pb Pb O Zr Zr Zr Zr O Pb Pb O O O O O O O O O O Pb Pb O Zr Zr Zr Zr O Pb Pb O O O O O O O O O O Pb Pb O Zr Zr Zr Zr O Pb Pb O O O O O O O O O O Pb Pb O Zr Zr Zr Zr O Pb Pb O O O O O O O O O Pb Pb Zr Zr O O H H Ba Ba H H H H Ba Ba H H H H Ba Ba H H H H Ba Ba H H H H Ba Ba H H H H Ba Ba H H H H Ba Ba H H H H Ba Ba H H H H Ba Ba H H H H Ba Ba H H H H Ba Ba H H H H Ba Ba H H H H Ba Ba H H H H Ba Ba H H H H Ba Ba H H H H Ba Ba H H H H Ba Ba H H H H Ba Ba H H", "substrate_atoms": 140, "positions_from_the_learned_potential_A": [[0.01, 1.43, 7.12], [4.1, 1.38, 7.18], [2.07, 1.3, 7.73], [6.13, 1.26, 7.72], [8.16, 4.05, 7.88], [4.18, 4.57, 7.94], [1.9, 2.95, 8.74], [6.3, 2.93, 8.7], [5.84, 5.67, 8.9], [2.52, 5.72, 8.92], [6.1, 11.78, 9.1], [2.06, 11.71, 9.01], [6.6, 8.8, 9.2], [1.73, 8.58, 9.43], [0.02, 4.57, 10.1], [3.66, 7.38, 10.07], [8.13, 7.49, 8.58], [4.12, 3.99, 10.32], [6.16, 10.19, 10.48], [1.99, 10.26, 10.5], [6.13, 4.52, 10.57], [2.07, 4.44, 10.54], [4.07, 9.98, 10.66], [8.17, 1.46, 10.82], [4.15, 1.39, 10.86], [8.19, 10.74, 10.93], [6.38, 2.8, 11.76], [1.81, 2.85, 11.81], [2.43, 0.03, 11.97], [5.75, 0.02, 11.99], [2.3, 5.98, 11.86], [5.98, 5.85, 12.03], [1.86, 9.05, 12.26], [6.35, 9.03, 12.23], [0.0, 1.11, 13.15], [4.1, 10.35, 13.17], [0.0, 10.28, 13.21], [4.1, 1.86, 13.3], [2.05, 7.37, 13.4], [6.14, 7.37, 13.4], [2.05, 1.47, 13.5], [6.14, 1.47, 13.5], [4.1, 7.76, 13.6], [0.0, 4.38, 13.69], [4.1, 4.45, 13.73], [0.0, 7.01, 13.74], [1.79, 3.09, 14.74], [6.41, 3.09, 14.74], [5.75, 5.9, 14.92], [2.44, 5.9, 14.92], [5.96, 0.0, 14.92], [2.23, 0.0, 14.92], [6.41, 8.72, 15.1], [1.79, 8.72, 15.1], [0.0, 4.79, 16.09], [4.1, 7.35, 16.11], [0.0, 7.42, 16.15], [4.1, 4.04, 16.24], [6.14, 10.34, 16.34], [2.05, 10.34, 16.34], [6.14, 4.43, 16.44], [2.05, 4.43, 16.44], [4.1, 9.95, 16.54], [0.0, 1.52, 16.63], [4.1, 1.45, 16.67], [0.0, 10.69, 16.68], [6.41, 2.82, 17.68], [1.79, 2.82, 17.68], [2.44, 0.0, 17.86], [5.75, 0.0, 17.86], [2.23, 5.9, 17.86], [5.96, 5.9, 17.86], [1.79, 8.99, 18.04], [6.41, 8.99, 18.04], [0.0, 1.11, 19.04], [4.1, 10.35, 19.05], [0.0, 10.28, 19.09], [4.1, 1.86, 19.18], [2.05, 7.37, 19.28], [6.14, 7.37, 19.28], [2.05, 1.47, 19.38], [6.14, 1.47, 19.38], [4.1, 7.76, 19.48], [0.0, 4.38, 19.57], [4.1, 4.45, 19.61], [0.0, 7.01, 19.62], [1.79, 3.09, 20.62], [6.41, 3.09, 20.62], [5.75, 5.9, 20.8], [2.44, 5.9, 20.8], [5.96, 0.0, 20.8], [2.23, 0.0, 20.8], [6.41, 8.72, 20.98], [1.79, 8.72, 20.98], [0.0, 4.79, 21.98], [4.1, 7.35, 21.99], [0.0, 7.42, 22.03], [4.1, 4.04, 22.12], [6.14, 10.34, 22.22], [2.05, 10.34, 22.22], [6.14, 4.43, 22.32], [2.05, 4.43, 22.32], [4.1, 9.95, 22.42], [8.18, 1.53, 22.58], [3.93, 1.47, 22.6], [0.01, 10.69, 22.56], [6.45, 2.97, 23.77], [1.91, 2.78, 23.55], [2.39, 11.78, 23.76], [5.78, 11.8, 23.76], [2.3, 5.83, 23.83], [6.01, 5.96, 23.67], [1.87, 9.0, 23.92], [6.41, 9.03, 23.91], [8.16, 1.12, 24.9], [4.07, 10.45, 24.88], [0.01, 10.32, 24.94], [4.05, 1.64, 25.16], [2.06, 7.39, 25.16], [6.14, 7.38, 25.05], [1.96, 1.45, 25.4], [6.09, 1.43, 25.31], [4.15, 7.79, 25.44], [7.6, 4.32, 25.76], [3.47, 4.36, 25.57], [0.03, 7.16, 25.41], [1.84, 3.11, 26.46], [6.25, 2.88, 26.73], [6.1, 6.07, 26.71], [2.47, 6.05, 26.73], [6.13, 11.79, 26.78], [2.05, 11.75, 26.78], [6.53, 8.77, 26.86], [1.8, 8.71, 26.92], [4.16, 7.22, 27.65], [8.05, 7.27, 27.65], [6.23, 10.33, 28.08], [2.09, 10.29, 28.11], [4.17, 10.15, 28.35], [0.06, 10.29, 28.83], [0.6, 10.25, 48.88], [3.89, 10.25, 48.59], [2.17, 0.41, 47.93], [6.39, 10.25, 47.66], [7.81, 0.42, 46.95], [4.76, 0.42, 46.34], [1.82, 10.25, 45.84], [6.78, 10.25, 45.09], [0.17, 0.42, 44.41], [4.25, 10.25, 44.35], [2.68, 0.42, 43.66], [5.92, 0.42, 42.91], [0.59, 10.25, 42.46], [3.82, 10.24, 41.72], [2.26, 0.41, 41.06], [6.35, 10.24, 40.95], [7.92, 0.41, 40.29], [4.69, 0.41, 39.55], [1.82, 10.26, 39.09], [6.78, 10.26, 38.35], [0.16, 0.43, 37.69], [4.25, 10.26, 37.58], [2.68, 0.42, 36.93], [5.92, 0.42, 36.18], [0.59, 10.25, 35.73], [3.82, 10.24, 34.99], [2.23, 0.44, 34.3], [6.36, 10.28, 34.3], [7.89, 0.4, 33.53], [4.71, 0.32, 32.99], [1.83, 10.23, 32.44], [6.81, 10.29, 31.84], [0.11, 0.3, 30.88], [4.26, 10.28, 31.04], [2.37, 11.61, 29.78], [5.98, 11.78, 29.66], [0.6, 6.32, 48.88], [3.89, 6.31, 48.59], [2.17, 8.28, 47.93], [6.39, 6.32, 47.66], [7.81, 8.29, 46.95], [4.76, 8.29, 46.34], [1.82, 6.32, 45.84], [6.78, 6.32, 45.09], [0.17, 8.29, 44.41], [4.25, 6.32, 44.35], [2.68, 8.29, 43.66], [5.92, 8.29, 42.91], [0.59, 6.32, 42.46], [3.82, 6.31, 41.72], [2.26, 8.28, 41.06], [6.35, 6.31, 40.95], [7.92, 8.28, 40.29], [4.69, 8.28, 39.55], [1.82, 6.32, 39.09], [6.78, 6.33, 38.35], [0.16, 8.29, 37.69], [4.25, 6.33, 37.58], [2.68, 8.29, 36.93], [5.92, 8.29, 36.18], [0.59, 6.32, 35.73], [3.82, 6.31, 34.99], [2.26, 8.26, 34.34], [6.39, 6.31, 34.24], [7.94, 8.31, 33.62], [4.69, 8.19, 32.82], [1.94, 6.32, 32.19], [7.0, 6.32, 31.62], [0.12, 8.47, 31.03], [4.49, 6.1, 30.95], [2.36, 8.81, 29.81], [6.03, 8.7, 29.73], [0.6, 2.38, 48.88], [3.89, 2.38, 48.59], [2.17, 4.35, 47.93], [6.39, 2.38, 47.66], [7.81, 4.35, 46.95], [4.76, 4.35, 46.34], [1.82, 2.39, 45.84], [6.78, 2.38, 45.09], [0.17, 4.35, 44.41], [4.25, 2.39, 44.35], [2.68, 4.36, 43.66], [5.92, 4.36, 42.91], [0.59, 2.38, 42.46], [3.82, 2.37, 41.72], [2.26, 4.34, 41.06], [6.35, 2.37, 40.95], [7.92, 4.34, 40.29], [4.69, 4.34, 39.55], [1.82, 2.39, 39.09], [6.78, 2.39, 38.35], [0.16, 4.36, 37.69], [4.25, 2.39, 37.58], [2.68, 4.36, 36.93], [5.92, 4.36, 36.18], [0.59, 2.38, 35.73], [3.82, 2.37, 34.99], [2.27, 4.32, 34.26], [6.27, 2.4, 33.96], [7.95, 4.38, 33.4], [4.76, 4.51, 33.03], [1.46, 2.34, 32.32], [6.81, 2.38, 31.07], [0.33, 4.35, 30.77], [4.96, 2.4, 28.82], [3.02, 4.18, 29.93], [6.16, 4.6, 29.57]], "relaxed_positions_A": [[0.01, 1.43, 7.12], [4.1, 1.38, 7.18], [2.07, 1.3, 7.73], [6.13, 1.26, 7.72], [8.16, 4.05, 7.88], [4.18, 4.57, 7.94], [1.9, 2.95, 8.74], [6.3, 2.93, 8.7], [5.84, 5.67, 8.9], [2.52, 5.72, 8.92], [6.1, 11.78, 9.1], [2.06, 11.71, 9.01], [6.6, 8.8, 9.2], [1.73, 8.58, 9.43], [0.02, 4.57, 10.1], [3.66, 7.38, 10.07], [8.13, 7.49, 8.58], [4.12, 3.99, 10.32], [6.16, 10.19, 10.48], [1.99, 10.26, 10.5], [6.13, 4.52, 10.57], [2.07, 4.44, 10.54], [4.07, 9.98, 10.66], [8.17, 1.46, 10.82], [4.15, 1.39, 10.86], [8.19, 10.74, 10.93], [6.38, 2.8, 11.76], [1.81, 2.85, 11.81], [2.43, 0.03, 11.97], [5.75, 0.02, 11.99], [2.3, 5.98, 11.86], [5.98, 5.85, 12.03], [1.86, 9.05, 12.26], [6.35, 9.03, 12.23], [0.0, 1.11, 13.15], [4.1, 10.35, 13.17], [0.0, 10.28, 13.21], [4.1, 1.86, 13.3], [2.05, 7.37, 13.4], [6.14, 7.37, 13.4], [2.05, 1.47, 13.5], [6.14, 1.47, 13.5], [4.1, 7.76, 13.6], [0.0, 4.38, 13.69], [4.1, 4.45, 13.73], [0.0, 7.01, 13.74], [1.79, 3.09, 14.74], [6.41, 3.09, 14.74], [5.75, 5.9, 14.92], [2.44, 5.9, 14.92], [5.96, 0.0, 14.92], [2.23, 0.0, 14.92], [6.41, 8.72, 15.1], [1.79, 8.72, 15.1], [0.0, 4.79, 16.09], [4.1, 7.35, 16.11], [0.0, 7.42, 16.15], [4.1, 4.04, 16.24], [6.14, 10.34, 16.34], [2.05, 10.34, 16.34], [6.14, 4.43, 16.44], [2.05, 4.43, 16.44], [4.1, 9.95, 16.54], [0.0, 1.52, 16.63], [4.1, 1.45, 16.67], [0.0, 10.69, 16.68], [6.41, 2.82, 17.68], [1.79, 2.82, 17.68], [2.44, 0.0, 17.86], [5.75, 0.0, 17.86], [2.23, 5.9, 17.86], [5.96, 5.9, 17.86], [1.79, 8.99, 18.04], [6.41, 8.99, 18.04], [0.0, 1.11, 19.04], [4.1, 10.35, 19.05], [0.0, 10.28, 19.09], [4.1, 1.86, 19.18], [2.05, 7.37, 19.28], [6.14, 7.37, 19.28], [2.05, 1.47, 19.38], [6.14, 1.47, 19.38], [4.1, 7.76, 19.48], [0.0, 4.38, 19.57], [4.1, 4.45, 19.61], [0.0, 7.01, 19.62], [1.79, 3.09, 20.62], [6.41, 3.09, 20.62], [5.75, 5.9, 20.8], [2.44, 5.9, 20.8], [5.96, 0.0, 20.8], [2.23, 0.0, 20.8], [6.41, 8.72, 20.98], [1.79, 8.72, 20.98], [0.0, 4.79, 21.98], [4.1, 7.35, 21.99], [0.0, 7.42, 22.03], [4.1, 4.04, 22.12], [6.14, 10.34, 22.22], [2.05, 10.34, 22.22], [6.14, 4.43, 22.32], [2.05, 4.43, 22.32], [4.1, 9.95, 22.42], [8.18, 1.52, 22.55], [3.98, 1.47, 22.62], [0.0, 10.65, 22.58], [6.46, 2.92, 23.7], [1.85, 2.75, 23.49], [2.42, 11.78, 23.75], [5.75, 11.79, 23.74], [2.28, 5.77, 23.89], [6.02, 5.98, 23.65], [1.89, 9.0, 23.92], [6.35, 9.03, 23.95], [8.17, 1.07, 24.85], [4.06, 10.38, 24.88], [-0.02, 10.24, 24.95], [4.06, 1.75, 25.12], [1.99, 7.38, 25.16], [6.08, 7.35, 25.1], [1.97, 1.47, 25.33], [6.1, 1.43, 25.29], [4.1, 7.67, 25.45], [7.74, 4.27, 25.61], [3.42, 4.47, 25.76], [0.0, 7.4, 25.44], [1.74, 3.15, 26.36], [6.44, 2.84, 26.7], [6.3, 5.94, 26.64], [2.23, 6.1, 26.81], [6.11, 11.75, 26.72], [2.07, 11.83, 26.77], [6.38, 8.72, 26.93], [2.06, 8.8, 26.91], [3.79, 7.54, 27.77], [7.82, 7.1, 27.72], [6.23, 10.34, 28.07], [2.08, 10.42, 28.1], [4.18, 10.2, 28.38], [0.08, 10.35, 28.78], [0.72, 10.3, 48.85], [4.01, 10.29, 48.56], [2.29, 0.46, 47.9], [6.51, 10.3, 47.63], [7.93, 0.46, 46.92], [4.88, 0.47, 46.31], [1.94, 10.3, 45.81], [6.9, 10.3, 45.05], [0.29, 0.46, 44.38], [4.37, 10.3, 44.32], [2.8, 0.47, 43.62], [6.03, 0.47, 42.88], [0.71, 10.3, 42.43], [3.94, 10.29, 41.69], [2.38, 0.45, 41.03], [6.47, 10.29, 40.91], [8.04, 0.45, 40.26], [4.81, 0.46, 39.51], [1.94, 10.3, 39.06], [6.9, 10.31, 38.32], [0.28, 0.47, 37.66], [4.37, 10.31, 37.55], [2.8, 0.47, 36.89], [6.03, 0.47, 36.15], [0.71, 10.3, 35.7], [3.94, 10.29, 34.96], [2.34, 0.49, 34.28], [6.48, 10.32, 34.29], [8.0, 0.45, 33.5], [4.85, 0.38, 32.95], [1.86, 10.29, 32.39], [6.86, 10.34, 31.78], [0.13, 0.37, 30.89], [4.3, 10.34, 31.06], [2.39, 11.64, 29.78], [6.01, 11.84, 29.62], [0.72, 6.37, 48.85], [4.01, 6.36, 48.56], [2.29, 8.33, 47.9], [6.51, 6.37, 47.63], [7.93, 8.33, 46.92], [4.88, 8.33, 46.31], [1.94, 6.37, 45.81], [6.9, 6.36, 45.05], [0.29, 8.33, 44.38], [4.37, 6.37, 44.32], [2.8, 8.34, 43.62], [6.03, 8.34, 42.88], [0.71, 6.36, 42.43], [3.94, 6.35, 41.69], [2.38, 8.32, 41.03], [6.47, 6.35, 40.91], [8.04, 8.32, 40.26], [4.81, 8.33, 39.51], [1.94, 6.37, 39.06], [6.9, 6.37, 38.32], [0.28, 8.34, 37.66], [4.37, 6.37, 37.55], [2.8, 8.34, 36.89], [6.03, 8.34, 36.15], [0.71, 6.36, 35.7], [3.94, 6.35, 34.96], [2.39, 8.31, 34.32], [6.52, 6.36, 34.24], [8.08, 8.34, 33.6], [4.84, 8.24, 32.78], [2.07, 6.39, 32.14], [7.14, 6.35, 31.63], [0.19, 8.5, 31.01], [4.68, 6.16, 30.91], [2.43, 8.74, 29.72], [6.06, 8.68, 29.73], [0.72, 2.43, 48.85], [4.01, 2.43, 48.56], [2.29, 4.39, 47.9], [6.51, 2.43, 47.63], [7.93, 4.4, 46.92], [4.88, 4.4, 46.31], [1.94, 2.43, 45.81], [6.9, 2.43, 45.05], [0.29, 4.4, 44.38], [4.37, 2.43, 44.32], [2.8, 4.4, 43.62], [6.03, 4.4, 42.88], [0.71, 2.43, 42.43], [3.94, 2.42, 41.69], [2.38, 4.39, 41.03], [6.47, 2.42, 40.91], [8.04, 4.39, 40.26], [4.81, 4.39, 39.51], [1.94, 2.43, 39.06], [6.9, 2.44, 38.32], [0.28, 4.41, 37.66], [4.37, 2.44, 37.55], [2.8, 4.4, 36.89], [6.03, 4.4, 36.15], [0.71, 2.43, 35.7], [3.94, 2.42, 34.96], [2.4, 4.37, 34.26], [6.4, 2.46, 33.94], [8.09, 4.43, 33.37], [4.9, 4.57, 32.96], [1.58, 2.39, 32.29], [6.91, 2.52, 30.98], [0.54, 4.43, 30.79], [5.2, 2.54, 28.82], [3.22, 4.27, 29.79], [6.46, 4.8, 29.49]], "largest_force_eV_per_A": 0.079}, "notes_on_the_results": {"warnings": ["PbZrO₃'s bare levels, and so the dipole, are those of its partly filled plane, and may be far from a real surface's. So may the line-up, where the crystals hardly bond.", "The joined cell has rearranged, moving an atom of Ba in BaH₂ by 2.2 Å, and another search could end elsewhere.", "The crystals have begun to react or mix, and the values include that. These atoms have lost at least half of their shortest bonds to their own crystal, and are bonded to the other: 1 Ba of BaH₂ (from H to O)."]}, "run_times": ["structure search with the learned potential PET-MAD and D3 (248 atoms): 880 s on 16 vCPUs (AMD EPYC).", "r²SCAN+rVV10 potentials and edges of a bulk crystal in our DFT code, 2 runs (12 to 40 atoms): 6 to 16 s each on 16 vCPUs (AMD EPYC, Intel Xeon).", "HSE06 band edges of a bulk crystal in our DFT code (40 atoms): 50 s on 60 vCPUs (AMD EPYC).", "HSE06 band edges of a bulk crystal in our DFT code (12 atoms): 14 s on 16 vCPUs (Intel Xeon).", "r²SCAN+rVV10 relaxation of a slab in our DFT code, 5 runs (108 to 248 atoms): 43 to 1,702 s each on 16 vCPUs (AMD EPYC, Intel Xeon).", "r²SCAN+rVV10 single point of a slab in our DFT code, 5 runs (108 to 248 atoms): 64 to 412 s each on 16 vCPUs (AMD EPYC, Intel Xeon)."]}